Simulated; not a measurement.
{"property": "ideal shear strength", "host": "IrO2", "host_structure": "rutile-type", "load": "shear on (0 1 0) along [0 0 1]", "series": ["Ideal strengths of rutile-type IrO2", "The ideal strength of rutile-type crystals in shear on (0 1 0) along [0 0 1]"], "definition": "The crystal's (0 1 0) planes, whose normal is z, are sheared evenly towards [0 0 1], which is x, with its atoms and the other five stresses relaxed. The ideal strength is the first peak of the true stress against the engineering strain, along a path that keeps the cell's periodicity and the symmetry that the load leaves. It is an upper bound for a crystal with no defects, and real ones usually fail far below it.", "method": "r²SCAN, PBEsol and RPBE each relaxed the crystal and followed its own path, in VASP 6.6.1 (a patched build), in a cell of 6 atoms with 1,458 k-points and Methfessel–Paxton smearing of 0.2 eV. All values are from plane waves to 600 eV and the PAW datasets Ir_sv_GW and O_GW_new. Stresses were corrected for the basis's Pulay stress. An optimiser of ours relaxed whatever the load's symmetry leaves free, until what was left should change the stress by about 1% or 0.02 GPa, though a point, even the peak, can be some 6% high where the crystal is about to give way. The highest point was then nudged, within that symmetry, and relaxed again more tightly. A fall of under 2% or 0.12 GPa isn't counted as a peak. The peak is the highest calculated point, so its strain can be off by half a step, and its stress can be about 2% low. The runs had no spin. r²SCAN's path was tested near its highest stress, and further back if it was unstable there. The test took the phonons by finite displacements (Phonopy), at the 4 wavevectors of a supercell of 24 atoms with 160 k-points, and long waves in every direction from the elastic constants under that stress. It misses instabilities at other wavevectors, and any that has healed by that strain. Wavevectors are in the conventional cell's reciprocal vectors. There is no spin–orbit coupling, zero-point motion or temperature.", "known_errors": "On the cases calculated so far, the main method missed its check against published measurements, most of them taken from abstracts or at second hand: a crystal's lowest limit in shear differed from the stress at an indenter's first pop-in by 38% (1.9 GPa) at the median of 22 crystals, and was the higher in 12, and the order was right in 83% of the pairs whose measurements differ by over 30%. In a sample of cases, a finer k-mesh with less smearing moved most peaks by under 1%, but several metals' by up to 7%. Where a curve pauses, the mesh can also decide whether that pause counts as the first peak, and so change the value severalfold. Single points in a second code, our DFT code, on the same structures gave most peak stresses within 2%, and all over 1 GPa within 6%. A metal's first slope is less certain than its peak. ", "doubts": ["Some of these results are doubtful; see the notes after them."], "peak_stress_GPa": {"r2SCAN": 39.6, "PBEsol": 36.1, "RPBE": 31.6}, "agreement": "The methods span 8 GPa, or 22% of their mean size.", "strain_at_the_peak_percent": {"r2SCAN": 42.0, "PBEsol": 38.5, "RPBE": 38.5}, "how_the_path_ends": {"r2SCAN": "The stress falls steeply or the crystal gives way between the peak and a strain of 42.9%.", "PBEsol and RPBE": "The stress passes through a smooth peak."}, "earlier_instability": "In r²SCAN no tested phonon or long wave is clearly unstable at a strain of 38.5%, where the stress is 96% of its highest.", "peak_stress_over_modulus_under_this_load_r2SCAN": 0.338, "unstrained_crystal": {"space_group": "P4_2/mnm (136)", "conventional_cell_to_which_the_indices_refer": {"r2SCAN": {"a_ang": 4.488, "c_ang": 3.161}, "PBEsol": {"a_ang": 4.473, "c_ang": 3.154}, "RPBE": {"a_ang": 4.567, "c_ang": 3.192}}, "modulus_under_this_load_from_the_elastic_constants_r2SCAN_GPa": 117, "the_same_from_a_parabola_through_the_path's_first_three_points_r2SCAN_GPa": 117, "structure_r2SCAN": {"cell_ang": [[0.0, 4.488, 0.0], [0.0, 0.0, 4.488], [3.161, 0.0, 0.0]], "atoms_ang": ["Ir 0.000 0.000 0.000", "Ir 1.581 2.244 2.244", "O 0.000 1.385 1.385", "O 0.000 3.103 3.103", "O 1.581 0.859 3.629", "O 1.581 3.629 0.859"]}}, "path_r2SCAN": {"columns": ["strain_percent", "stress_GPa", "energy_meV_per_atom", "volume_change_percent", "strain_along_z_percent", "the_Ir–O_bond_that_stretches_most_ang"], "rows": ["0.0 | 0.0 | 0.0 | 0.0 | 0.0 | 1.994", "1.4 | 1.64 | 0.8 | 0.0 | 0.0 | 1.997", "3.5 | 4.11 | 4.8 | 0.0 | 0.0 | 2.002", "7.0 | 8.23 | 19.1 | 0.0 | 0.2 | 2.011", "10.5 | 12.4 | 43.0 | -0.1 | 0.5 | 2.021", "14.0 | 16.6 | 76.6 | -0.1 | 0.8 | 2.032", "17.5 | 20.7 | 119.9 | -0.1 | 1.2 | 2.045", "21.0 | 24.6 | 172.9 | -0.1 | 1.7 | 2.061", "24.5 | 28.3 | 235.2 | 0.0 | 2.4 | 2.079", "28.0 | 31.2 | 306.3 | -0.1 | 2.4 | 2.097", "31.5 | 34.0 | 384.9 | -0.2 | 2.7 | 2.118", "35.0 | 36.2 | 471.5 | -0.6 | 2.8 | 2.139", "38.5 | 38.0 | 564.7 | -1.0 | 3.1 | 2.159", "42.0 | 39.6 | 664.8 | -1.0 | 3.8 | 2.186", "42.9 | 40.1 | 748.5 | -4.2 | 5.5 | 2.187"]}, "tests_of_stability_r2SCAN": {"columns": ["strain_percent", "lowest_phonon", "stiffness_of_the_softest_long_wave_GPa"], "rows": ["38.5 | 2.38 THz at q = (0.5, 0.5, 0) | 30.8"]}, "path_PBEsol_strain_percent_and_stress_GPa": "0.0 0.0; 1.4 1.57; 3.5 3.94; 7.0 7.9; 10.5 11.9; 14.0 16.0; 17.5 20.1; 21.0 24.0; 24.5 27.6; 28.0 30.5; 31.5 33.0; 35.0 34.7; 38.5 36.1; 42.0 35.2", "path_RPBE_strain_percent_and_stress_GPa": "0.0 0.0; 1.4 1.52; 3.5 3.81; 7.0 7.61; 10.5 11.4; 14.0 15.1; 17.5 18.7; 21.0 22.1; 24.5 25.1; 28.0 27.6; 31.5 29.8; 35.0 31.0; 38.5 31.6; 40.2 31.4; 41.1 31.1; 42.0 30.0", "at_the_highest_stress_r2SCAN": {"space_group": "P2_1/c (14)", "stresses_xx_yy_zz_yz_xz_xy_GPa_tension_positive": [-0.07, -0.01, 0.0, 0.0, 39.6, 0.0], "bonds_in_the_cell_with_their_lengths_unstrained_and_here_ang": ["4 Ir–O: 1.99 to 2.19", "4 Ir–O: 1.96 to 2.07", "4 Ir–O: 1.99 to 1.91"], "structure": {"cell_ang": [[0.0, 4.596, 0.0], [1.885, 0.0, 4.657], [2.945, 0.0, 0.0]], "atoms_ang": ["Ir 0.000 0.000 0.000", "Ir 2.415 2.298 2.328", "O 0.747 1.570 1.117", "O 1.138 3.026 3.540", "O 3.162 0.728 3.445", "O 1.667 3.868 1.212"]}}, "notes_on_the_results": {"doubts": ["The peak is far out, so a distortion that the path forbids may well set in much earlier.", "At the highest stress, r²SCAN has a state with moments of up to 0.67 μB that is 17.3 meV an atom lower. On the same structure its stress is about 36.8 GPa, against 39.6 without spin."]}, "run_times": ["r²SCAN relaxation of the crystal, in VASP (6 atoms): 349 s on 32 vCPUs (AMD EPYC).", "r²SCAN relaxations along the path, in VASP, 4 runs (6 atoms): 575 to 1,353 s each on 32 vCPUs (AMD EPYC).", "r²SCAN single point at the peak, and a trial of moments, in VASP (6 atoms): 326 s on 32 vCPUs (AMD EPYC).", "r²SCAN phonons and stiffness of the unstrained crystal, in VASP (24 atoms): 1,745 s on 32 vCPUs (AMD EPYC).", "r²SCAN phonons and stiffness of the strained crystal, in VASP (24 atoms): 6,305 s on 32 vCPUs (Intel Xeon).", "PBEsol relaxation of the crystal, in VASP (6 atoms): 69 s on 32 vCPUs (AMD EPYC).", "PBEsol relaxations along the path, in VASP (6 atoms): 1,146 s on 32 vCPUs (AMD EPYC).", "RPBE relaxation of the crystal, in VASP (6 atoms): 79 s on 32 vCPUs (Intel Xeon).", "RPBE relaxations along the path, in VASP (6 atoms): 1,043 s on 32 vCPUs (AMD EPYC)."]}